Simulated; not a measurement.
{"series": "Adsorption of the monoaminosilanes on hydroxylated monoclinic HfO₂(-111), with 2.3 terminal OH and 2.3 bridging OH per nm²", "what_changes": "the amino group", "about": "These values are gathered from the members' own records, and the series may have further members that aren't given here. A pair of members is compared in the methods that have both. The methods disagree on it if two put it in opposite orders, each by more than any stated margin, and it's otherwise too close to tell if one is within that margin. Signs are counted likewise. A percentage is null where the mean size is within the margin. Agreement between methods doesn't show that they're right.", "quantities": [{"quantity": "adsorption energy, in eV", "methods_and_checks": ["Plane-wave PAW DFT, with one adsorbate in a periodic slab's cell. A learned potential proposed the poses, r²SCAN+rVV10 relaxed the best, and the other functionals took its lowest structure, which they relaxed again on metals and left as it was elsewhere, so another form may be lower in them. Each value is for the lowest structure found in which the adsorbate stays whole, counted from the clean slab and the free adsorbate, and is negative for binding. A member that reacted in every start, or in effect in its lowest structure, is missing. Reactions weren't searched for and no barrier was calculated, so a member with no remark on a lower product may be only metastable too. Members can also differ in their cell, as each one's coverage shows, and unlike surfaces in their slab's thickness and in how fully they're ended."], "members": [{"member": "SiH3(NMe2)", "note": "0.8 per nm²; H bonded to the surface's Hf at 2.08 Å; its class is unchecked against measurements", "r²SCAN+rVV10": -1.53, "rev-vdW-DF2": -1.1, "RPBE-D3": -0.95, "HSE06-D3": -1.71, "ωB97M-V": -1.52}, {"member": "SiH3(NEt2)", "note": "0.8 per nm²; Si bonded to the surface's O at 1.80 Å; its class is unchecked against measurements", "r²SCAN+rVV10": -1.55, "rev-vdW-DF2": -1.08, "RPBE-D3": -0.98, "HSE06-D3": -1.75, "ωB97M-V": -1.57}, {"member": "SiH3(NiPr2)", "note": "0.8 per nm²; Si bonded to the surface's O at 1.72 Å, hydrogen-bonded; its class is unchecked against measurements", "r²SCAN+rVV10": -1.08, "rev-vdW-DF2": -0.75, "RPBE-D3": -0.67, "HSE06-D3": -1.29, "ωB97M-V": -1.01}, {"member": "SiH3(NSi2H6)", "note": "0.8 per nm²; N bonded to the surface's Hf at 2.43 Å; its class is unchecked against measurements", "r²SCAN+rVV10": -1.36, "rev-vdW-DF2": -0.93, "RPBE-D3": -0.82, "HSE06-D3": -1.69, "ωB97M-V": -1.48}], "agreement": {"margin": 0.05, "all methods": {"on_each_member's_sign": {"agree": 4, "disagree": 0}, "on_each_pair's_order": {"agree": 4, "disagree": 0, "too_close_to_tell": 2}}, "rev-vdW-DF2 against r²SCAN+rVV10": {"on_each_member's_sign": {"agree": 4, "disagree": 0}, "on_each_pair's_order": {"agree": 5, "disagree": 0, "too_close_to_tell": 1}, "mean_difference": 0.415, "mean_absolute_difference_as_percent_of_the_mean_size": 30.1, "mean_absolute_difference_in_changes_between_members_as_percent_of_their_mean_size": 26.6}, "RPBE-D3 against r²SCAN+rVV10": {"on_each_member's_sign": {"agree": 4, "disagree": 0}, "on_each_pair's_order": {"agree": 5, "disagree": 0, "too_close_to_tell": 1}, "mean_difference": 0.525, "mean_absolute_difference_as_percent_of_the_mean_size": 38.0, "mean_absolute_difference_in_changes_between_members_as_percent_of_their_mean_size": 34.2}, "HSE06-D3 against r²SCAN+rVV10": {"on_each_member's_sign": {"agree": 4, "disagree": 0}, "on_each_pair's_order": {"agree": 4, "disagree": 0, "too_close_to_tell": 2}, "mean_difference": -0.23, "mean_absolute_difference_as_percent_of_the_mean_size": 16.7, "mean_absolute_difference_in_changes_between_members_as_percent_of_their_mean_size": 29.1}, "ωB97M-V against r²SCAN+rVV10": {"on_each_member's_sign": {"agree": 4, "disagree": 0}, "on_each_pair's_order": {"agree": 4, "disagree": 0, "too_close_to_tell": 2}, "mean_difference": -0.015, "mean_absolute_difference_as_percent_of_the_mean_size": 4.0, "mean_absolute_difference_in_changes_between_members_as_percent_of_their_mean_size": 38.0}}}]}